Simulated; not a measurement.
{"material": "C2/c SrGeO₃(100) on I-42d AgAlTe₂(110)", "family": "junctions of semiconductors and insulators", "design": {"substrate": "AgAlTe2", "film": "SrGeO3", "fit": 1}, "method": "One abrupt interface between two stoichiometric slabs in vacuum, at 0 K, with the film strained to the substrate. Indices are on the axes of each space group's standard setting. Each crystal was relaxed beforehand in r²SCAN+rVV10 in VASP. The learned potential PET-MAD ranked its faces and endings, and with D3 chose the arrangement, and but for magnetic metals and some other magnets set the film's thinning and inner displacements and each slab's far face, which DFT holds as they are. r²SCAN+rVV10 in our DFT code (PAW, 480 eV, dipole correction) relaxed up to 6 Å on each side of the interface, and the same atoms of each slab alone, for up to three pairs of endings. The values are those of the pair with the highest work of separation less the cost of its two cuts, which is the potential's less what the bare slabs gain in DFT. Band edges are those of the unstrained bulk crystals in HSE06, plus any spin–orbit shift from r²SCAN in VASP, lined up by the atoms' potentials in each slab's middle, and followed to the interface along any field there.", "check_against_measurements": {"summary": "The valence offsets were compared with published measurements on 103 pairs, whatever face was measured, and the conduction offsets on 40, many of them derived from measured gaps. They were 0.91 and 0.93 eV off (root mean square). Half of the valence offsets were within 0.38 eV, but 19 missed by over 1 eV, and the worst by 3.9 eV. Sorted afterwards, those with a face that is said to be made neutral by a partly filled plane, or with a warning of a field, did no better than predicting no change, and those with a gap of over 6 eV were about 1.2 eV off. The work and the dipole are unchecked. About a fifth of the library was added after this comparison: most of its magnets, ordered alloys and semimetals, every crystal of over 24 atoms, and those with Pr, Nd or a noble gas.", "properties": {"valence offset": {"bar": "missed, with a mean error in a change of 0.92 eV, against a bar of 0.35 and 1.76 for predicting no change", "least_change_taken_as_resolved": "0.95 eV"}, "conduction offset": {"bar": "missed, with a mean error in a change of 0.70 eV, against a bar of 0.35 and 1.42 for predicting no change", "least_change_taken_as_resolved": "0.95 eV"}}}, "known_limit": "Our DFT code often warns that a k-mesh, which is shifted off Γ, lacks the crystal's symmetry. For 107 bulk crystals with that warning, the HSE06 gaps were within 0.1 eV of VASP's. Its effect on the slabs is untested.", "warnings": ["Only those faces of SrGeO₃ that have small cells were tried, so it may have one of lower energy.", "Nothing tests how far the two crystals would react in time, or whether this interface could be grown. Other faces, endings or oxygen contents can give very different values."], "caution": "Some of these results are doubtful; see the notes after them.", "substrate": {"formula": "AgAlTe2", "space_group": "I-42d", "lattice_lengths_A": [6.338, 6.338, 12.03], "face": "(110)", "cells_in_the_ending": 1, "outer_planes_before_relaxing": "AgAlTe₂, AgAlTe₂ at 2.3 Å", "on_the_relaxed_bare_face": "each element's outermost atom lies at a depth of 0.0 Å for Te, 1.3 Å for Al and 1.3 Å for Ag", "hse06_gap_eV": 1.96, "r2scan_rvv10_gap_without_spin_orbit_coupling_eV": 1.71, "spin_orbit_coupling_included": true, "bare_ionisation_energy_eV": 5.51, "bare_electron_affinity_eV": 3.55}, "film": {"formula": "SrGeO3", "space_group": "C2/c", "lattice_lengths_A": [12.496, 7.228, 11.258], "face": "(100)", "cells_in_the_ending": 1, "outer_planes_before_relaxing": "SrO₂, Ge₂O₄ at 1.5 Å, Sr₂ at 1.9 Å, O₂ at 2.3 Å (the cut goes through a plane of Sr₂O₄, and leaves it partly filled, with SrO₂)", "on_the_relaxed_bare_face": "each element's outermost atom lies at a depth of 0.0 Å for Sr, 0.1 Å for O and 1.2 Å for Ge", "note": "The lattice lengths are the unstrained crystal's, and the bare levels the strained film's.", "hse06_gap_eV": 5.27, "r2scan_rvv10_gap_without_spin_orbit_coupling_eV": 4.02, "spin_orbit_coupling_included": true, "bare_ionisation_energy_eV": 6.83, "bare_electron_affinity_eV": 1.56}, "fit": "2 cells of SrGeO₃(100) on 3 of AgAlTe₂(110), with [010] along [1-11], in 161.7 Å² and 348 atoms; the film is strained by +4.4% and −4.9% in the plane and +0.9% along its normal", "values": {"valence_offset_eV": -2.92, "conduction_offset_eV": 0.39, "work_of_separation_J_per_m2": 0.73, "shortest_distance_across_A": 1.74, "interface_dipole_eV": -1.6, "alignment": "straddling (type I), with the lower conduction edge in AgAlTe₂ and the higher valence edge in AgAlTe₂"}, "standard_errors": {}, "definitions": {"valence_offset_eV": "The film's valence edge less the substrate's.", "conduction_offset_eV": "The film's conduction edge less the substrate's.", "work_of_separation_J_per_m2": "The energy to part the interface into two relaxed slabs, with the film still strained.", "shortest_distance_across_A": "The shortest distance between an atom of the substrate and one of the film.", "interface_dipole_eV": "How far joining raises the film's levels against the substrate's, from where a common vacuum level puts them."}, "search": ["the learned potential PET-MAD, with D3's dispersion, relaxed 32 placings, and has a work of separation of 0.76 J/m² for this one", "AgAlTe₂ ends, before relaxing and in one cell of its face, in AgAlTe₂, AgAlTe₂ at 2.3 Å", "SrGeO₃ ends, before relaxing and in one cell of its face, in SrO₂, Ge₂O₄ at 1.5 Å, Sr₂ at 1.9 Å, O₂ at 2.3 Å (the cut goes through a plane of Sr₂O₄, and leaves it partly filled, with SrO₂)"], "other_endings": [], "bonding": "shortest distance across 1.74 Å (O–Al, the film's atom first); contacts within 1.17 times their covalent radii and 0.7 Å of both atoms' shortest: O–Al 1.2 per nm² at 1.74–1.75 Å, O–Ag 1.2 per nm² at 2.30–2.41 Å, Sr–Te 4.3 per nm² at 3.38–3.77 Å, Sr–Ag 0.6 per nm² at 3.59 Å", "structure": {"cell_A": [[7.501, 0.0, 0.0], [1.063, 21.562, 0.0], [0.0, 0.0, 57.6]], "symbols": "Te Ag Al Te Te Ag Al Te Te Ag Al Te Te Ag Al Te Te Ag Al Te Te Ag Al Te Te Ag Al Te Te Ag Al Te Te Ag Al Te Te Ag Al Te Te Ag Al Te Te Ag Al Te Te Ag Al Te Te Ag Al Te Te Ag Al Te Te Ag Al Te Te Ag Al Te Te Ag Al Te Te Ag Al Te Te Ag Al Te Te Ag Al Te Te Ag Al Te Te Ag Al Te Te Ag Al Te Te Ag Al Te Te Ag Al Te Te Ag Al Te Sr O O Ge Ge O O O O Sr Sr O O Ge Ge O O O O Sr Sr O O O O Ge Ge O O Sr Sr O O Ge Ge O O O O Sr Sr O O Ge Ge O O O O Sr Sr O O O O Ge Ge O O Sr Sr O O Ge Ge O O O O Sr Sr O O Ge Ge O O O O Sr Sr O O O O Ge Ge O O Sr Sr O O Ge Ge O O O O Sr Sr O O Ge Ge O O O O Sr Sr O O O O Ge Ge O O Sr Sr O O Ge Ge O O O O Sr Sr O O Ge Ge O O O O Sr Sr O O O O Ge Ge O O Sr Sr O O Ge Ge O O O O Sr Sr O O Ge Ge O O O O Sr Sr O O O O Ge Ge O O Sr Sr O O Ge Ge O O O O Sr Sr O O Ge Ge O O O O Sr Sr O O O O Ge Ge O O Sr Sr O O Ge Ge O O O O Sr Sr O O Ge Ge O O O O Sr Sr O O O O Ge Ge O O Sr", "substrate_atoms": 108, "positions_from_the_learned_potential_A": [[0.2, 2.84, 7.12], [7.16, 0.5, 8.39], [2.14, 3.8, 8.38], [2.62, 6.29, 7.77], [3.98, 2.7, 9.86], [6.84, 3.46, 9.67], [3.73, 0.08, 9.94], [6.65, 6.29, 10.09], [2.86, 6.36, 12.08], [2.68, 3.59, 12.17], [0.0, 0.0, 12.17], [7.58, 2.62, 12.26], [6.51, 6.22, 14.32], [3.75, -0.0, 14.41], [6.43, 3.59, 14.41], [3.94, 2.77, 14.5], [0.19, 2.77, 16.56], [0.0, 0.0, 16.65], [2.68, 3.59, 16.65], [2.76, 6.22, 16.74], [3.83, 2.62, 18.8], [6.43, 3.59, 18.89], [3.75, -0.0, 18.89], [6.62, 6.36, 18.98], [2.92, 6.32, 21.0], [2.71, 3.55, 21.2], [7.5, 0.02, 21.11], [7.58, 2.61, 21.16], [6.71, 6.14, 23.16], [5.1, 21.31, 23.54], [6.36, 3.51, 23.3], [3.91, 2.62, 23.5], [7.6, 2.76, 25.42], [8.18, 21.41, 25.32], [2.61, 3.6, 25.58], [2.86, 6.16, 25.82], [5.56, 10.03, 7.12], [5.01, 7.69, 8.39], [7.5, 10.99, 8.38], [7.98, 13.48, 7.77], [1.83, 9.89, 9.86], [4.7, 10.65, 9.67], [1.59, 7.27, 9.94], [4.51, 13.48, 10.09], [0.72, 13.55, 12.08], [0.53, 10.78, 12.17], [5.36, 7.19, 12.17], [5.43, 9.81, 12.26], [4.36, 13.4, 14.32], [1.6, 7.19, 14.41], [4.28, 10.78, 14.41], [1.79, 9.96, 14.5], [5.54, 9.96, 16.56], [5.36, 7.19, 16.65], [0.53, 10.78, 16.65], [8.11, 13.4, 16.74], [1.68, 9.81, 18.8], [4.28, 10.78, 18.89], [1.6, 7.19, 18.89], [4.47, 13.55, 18.98], [0.7, 13.57, 21.04], [8.02, 10.77, 21.17], [5.39, 7.22, 21.13], [5.4, 9.83, 21.27], [4.35, 13.4, 23.27], [1.88, 7.15, 23.45], [4.24, 10.77, 23.47], [1.76, 9.91, 23.5], [5.39, 10.01, 25.69], [4.96, 7.49, 24.76], [7.96, 10.66, 25.68], [7.89, 13.22, 25.79], [3.41, 17.22, 7.12], [2.87, 14.87, 8.39], [5.35, 18.18, 8.38], [5.83, 20.67, 7.77], [7.19, 17.08, 9.86], [2.55, 17.83, 9.67], [6.94, 14.46, 9.94], [2.36, 20.67, 10.09], [6.07, 20.74, 12.08], [5.89, 17.97, 12.17], [3.21, 14.37, 12.17], [3.29, 17.0, 12.26], [2.21, 20.59, 14.32], [6.96, 14.37, 14.41], [2.14, 17.97, 14.41], [7.15, 17.14, 14.5], [3.4, 17.14, 16.56], [3.21, 14.37, 16.65], [5.89, 17.97, 16.65], [5.97, 20.59, 16.74], [7.04, 17.0, 18.8], [2.14, 17.97, 18.89], [6.96, 14.37, 18.89], [2.32, 20.74, 18.98], [6.09, 20.68, 21.03], [5.92, 17.87, 21.22], [3.2, 14.36, 21.14], [3.29, 16.99, 21.18], [2.26, 20.69, 23.22], [7.0, 14.28, 23.44], [2.12, 18.08, 23.27], [7.17, 17.19, 23.68], [3.5, 17.32, 25.31], [2.92, 14.36, 25.34], [5.48, 18.9, 24.79], [5.61, 20.94, 26.19], [4.11, 9.25, 50.48], [4.33, 5.05, 50.39], [6.35, 10.16, 50.36], [5.18, 5.98, 49.28], [6.09, 11.45, 49.25], [4.97, 7.71, 49.12], [5.89, 2.31, 49.12], [4.23, 11.37, 49.15], [6.97, 5.95, 49.11], [3.51, 3.28, 48.76], [7.49, 8.45, 48.6], [2.4, 9.42, 48.57], [1.31, 3.92, 48.11], [3.15, 10.78, 47.82], [0.49, 5.35, 47.76], [6.79, 10.74, 47.72], [4.44, 5.42, 47.71], [1.27, 6.78, 47.19], [2.46, 12.14, 47.1], [7.23, 2.29, 46.79], [3.57, 7.61, 46.7], [6.89, 4.89, 46.38], [4.19, 10.17, 46.47], [6.28, 8.44, 46.34], [4.68, 3.08, 46.26], [5.98, 10.12, 46.24], [5.11, 4.73, 46.19], [6.4, 11.23, 45.02], [4.68, 5.89, 45.01], [7.34, 6.96, 44.79], [3.32, 1.57, 44.79], [0.77, 2.68, 44.56], [2.49, 8.03, 44.57], [1.21, 3.81, 43.36], [2.14, 9.19, 43.37], [0.92, 5.48, 43.24], [2.56, 10.84, 43.31], [7.85, 9.09, 43.19], [3.0, 3.7, 43.21], [7.51, 11.7, 42.86], [3.64, 6.27, 42.85], [5.92, 7.23, 42.47], [4.74, 1.75, 42.5], [6.75, 8.59, 41.85], [4.06, 3.16, 41.85], [2.88, 8.57, 41.85], [0.43, 3.18, 41.85], [4.89, 4.52, 41.24], [6.07, 10.0, 41.2], [3.83, 10.83, 40.84], [7.17, 5.48, 40.85], [2.96, 2.66, 40.51], [7.81, 8.04, 40.5], [2.39, 6.27, 40.45], [1.28, 11.69, 40.39], [2.1, 7.94, 40.35], [1.17, 2.56, 40.33], [2.55, 9.07, 39.14], [0.82, 3.72, 39.13], [3.48, 4.79, 38.91], [7.49, 10.18, 38.91], [4.94, 11.3, 38.68], [6.13, 5.87, 38.69], [4.85, 1.64, 37.48], [5.79, 7.03, 37.49], [4.56, 3.31, 37.37], [6.21, 8.68, 37.43], [3.99, 6.93, 37.32], [7.18, 12.32, 37.33], [3.66, 9.53, 36.98], [7.28, 4.1, 36.98], [2.06, 5.07, 36.59], [1.41, 10.36, 36.62], [2.89, 6.42, 35.98], [0.74, 11.78, 35.97], [6.53, 6.4, 35.97], [4.6, 11.8, 35.98], [1.03, 2.35, 35.36], [2.21, 7.83, 35.32], [7.47, 8.67, 34.96], [3.32, 3.31, 34.97], [7.14, 11.27, 34.63], [3.95, 5.88, 34.62], [6.04, 4.1, 34.58], [4.93, 9.53, 34.51], [5.75, 5.78, 34.47], [5.34, 11.18, 34.45], [6.19, 6.9, 33.27], [4.47, 1.55, 33.26], [7.12, 2.63, 33.03], [3.64, 8.02, 33.03], [1.05, 9.0, 32.67], [2.2, 3.58, 32.65], [1.51, 10.19, 31.53], [1.93, 4.75, 31.45], [1.14, 11.85, 31.52], [2.4, 6.41, 31.47], [7.64, 4.78, 31.19], [3.29, 10.06, 31.37], [7.29, 7.37, 31.09], [3.59, 1.81, 31.08], [5.79, 2.88, 30.34], [4.99, 8.07, 30.6], [6.65, 4.24, 29.78], [4.36, 9.56, 29.99], [2.72, 4.18, 29.9], [0.79, 9.62, 29.96], [5.34, 10.9, 29.69], [5.9, 5.62, 29.08], [3.62, 6.46, 29.23], [7.47, 11.92, 29.18], [3.29, 8.96, 28.66], [0.35, 3.89, 28.46], [1.79, 1.57, 29.33], [1.0, 7.31, 28.53], [1.96, 3.1, 28.66], [1.53, 8.95, 28.48], [2.95, 3.21, 27.24], [0.93, 10.0, 27.23], [7.24, 5.95, 27.03], [4.64, 20.03, 50.48], [4.86, 15.83, 50.39], [6.88, 20.94, 50.36], [5.71, 16.76, 49.28], [5.56, 0.67, 49.25], [5.5, 18.49, 49.12], [6.42, 13.09, 49.12], [3.7, 0.58, 49.15], [7.51, 16.73, 49.11], [4.04, 14.06, 48.76], [8.02, 19.24, 48.6], [2.93, 20.2, 48.57], [1.84, 14.7, 48.11], [3.68, 21.56, 47.82], [1.02, 16.13, 47.76], [7.32, 21.53, 47.72], [4.97, 16.2, 47.71], [1.8, 17.56, 47.19], [1.93, 1.36, 47.1], [7.77, 13.07, 46.79], [4.1, 18.39, 46.7], [7.42, 15.67, 46.38], [4.72, 20.95, 46.47], [6.81, 19.22, 46.34], [5.22, 13.86, 46.26], [6.51, 20.9, 46.24], [5.64, 15.51, 46.19], [5.87, 0.45, 45.02], [5.21, 16.67, 45.01], [7.87, 17.74, 44.79], [3.85, 12.35, 44.79], [1.3, 13.47, 44.56], [3.02, 18.82, 44.57], [1.74, 14.59, 43.36], [2.67, 19.97, 43.37], [1.45, 16.26, 43.24], [2.03, 0.06, 43.31], [8.38, 19.88, 43.19], [3.53, 14.49, 43.21], [6.98, 0.92, 42.86], [4.17, 17.05, 42.85], [6.45, 18.01, 42.47], [5.27, 12.53, 42.5], [7.28, 19.37, 41.85], [4.59, 13.94, 41.85], [3.42, 19.35, 41.85], [0.96, 13.96, 41.85], [5.42, 15.3, 41.24], [6.6, 20.78, 41.2], [3.3, 0.05, 40.84], [7.71, 16.26, 40.85], [3.5, 13.44, 40.51], [8.34, 18.83, 40.5], [2.92, 17.05, 40.45], [0.75, 0.91, 40.39], [2.63, 18.72, 40.35], [1.7, 13.34, 40.33], [3.08, 19.85, 39.14], [1.36, 14.5, 39.13], [4.01, 15.57, 38.91], [8.02, 20.96, 38.91], [4.41, 0.52, 38.68], [6.66, 16.65, 38.69], [5.38, 12.42, 37.48], [6.32, 17.81, 37.49], [5.09, 14.09, 37.37], [6.74, 19.46, 37.43], [4.52, 17.71, 37.32], [6.65, 1.54, 37.33], [4.19, 20.31, 36.98], [7.81, 14.88, 36.98], [2.6, 15.85, 36.59], [1.94, 21.14, 36.62], [3.42, 17.2, 35.98], [0.2, 1.0, 35.97], [7.06, 17.18, 35.97], [4.07, 1.01, 35.98], [1.57, 13.13, 35.36], [2.75, 18.62, 35.32], [8.0, 19.45, 34.96], [3.85, 14.09, 34.97], [6.61, 0.49, 34.63], [4.48, 16.66, 34.62], [6.57, 14.89, 34.58], [5.46, 20.31, 34.51], [6.28, 16.56, 34.47], [4.81, 0.4, 34.45], [6.72, 17.68, 33.27], [5.0, 12.34, 33.26], [7.65, 13.41, 33.03], [4.17, 18.8, 33.03], [1.62, 19.7, 32.78], [2.65, 14.39, 32.84], [1.97, 20.9, 31.61], [2.39, 15.57, 31.64], [0.27, 0.9, 31.63], [2.87, 17.21, 31.55], [8.09, 15.58, 31.42], [3.76, 20.92, 31.43], [7.77, 18.14, 31.12], [3.98, 12.61, 31.11], [6.2, 13.68, 30.65], [5.44, 18.84, 30.74], [7.03, 15.04, 30.07], [4.8, 20.29, 30.07], [3.18, 14.88, 30.16], [1.3, 20.21, 30.09], [4.71, 0.07, 29.69], [6.41, 16.41, 29.24], [4.05, 17.14, 29.24], [6.89, 0.88, 29.15], [3.79, 19.65, 28.74], [8.16, 14.42, 28.82], [2.57, 12.42, 28.92], [1.63, 17.99, 28.56], [2.44, 14.09, 28.7], [2.02, 19.68, 28.5], [2.91, 15.24, 27.51], [1.41, 20.83, 27.43], [8.12, 16.39, 27.22]], "relaxed_positions_A": [[0.2, 2.84, 7.12], [7.16, 0.5, 8.39], [2.14, 3.8, 8.38], [2.62, 6.29, 7.77], [3.98, 2.7, 9.86], [6.84, 3.46, 9.67], [3.73, 0.08, 9.94], [6.65, 6.29, 10.09], [2.86, 6.36, 12.08], [2.68, 3.59, 12.17], [0.0, 0.0, 12.17], [7.58, 2.62, 12.26], [6.51, 6.22, 14.32], [3.75, 0.0, 14.41], [6.43, 3.59, 14.41], [3.94, 2.77, 14.5], [0.19, 2.77, 16.56], [0.0, 0.0, 16.65], [2.68, 3.59, 16.65], [2.76, 6.22, 16.74], [3.83, 2.62, 18.8], [6.43, 3.59, 18.89], [3.75, 0.0, 18.89], [6.62, 6.36, 18.98], [2.93, 6.31, 21.01], [2.7, 3.54, 21.2], [7.5, 0.01, 21.11], [7.57, 2.62, 21.18], [6.71, 6.14, 23.16], [5.17, 21.34, 23.56], [6.36, 3.51, 23.32], [3.9, 2.63, 23.51], [7.58, 2.76, 25.45], [8.18, 21.38, 25.32], [2.6, 3.62, 25.61], [2.86, 6.19, 25.83], [5.56, 10.03, 7.12], [5.01, 7.69, 8.39], [7.5, 10.99, 8.38], [7.98, 13.48, 7.77], [1.83, 9.89, 9.86], [4.7, 10.65, 9.67], [1.59, 7.27, 9.94], [4.51, 13.48, 10.09], [0.72, 13.55, 12.08], [0.53, 10.78, 12.17], [5.36, 7.19, 12.17], [5.43, 9.81, 12.26], [4.36, 13.4, 14.32], [1.6, 7.19, 14.41], [4.28, 10.78, 14.41], [1.79, 9.96, 14.5], [5.54, 9.96, 16.56], [5.36, 7.19, 16.65], [0.53, 10.78, 16.65], [8.11, 13.4, 16.74], [1.68, 9.81, 18.8], [4.28, 10.78, 18.89], [1.6, 7.19, 18.89], [4.47, 13.55, 18.98], [0.72, 13.55, 21.03], [8.02, 10.76, 21.17], [5.39, 7.22, 21.13], [5.4, 9.84, 21.28], [4.34, 13.4, 23.3], [1.91, 7.16, 23.44], [4.25, 10.76, 23.48], [1.75, 9.92, 23.52], [5.38, 10.0, 25.71], [4.96, 7.5, 24.73], [7.96, 10.68, 25.7], [7.78, 13.25, 25.79], [3.41, 17.22, 7.12], [2.87, 14.87, 8.39], [5.35, 18.18, 8.38], [5.83, 20.67, 7.77], [7.19, 17.08, 9.86], [2.55, 17.83, 9.67], [6.94, 14.46, 9.94], [2.36, 20.67, 10.09], [6.07, 20.74, 12.08], [5.89, 17.97, 12.17], [3.21, 14.37, 12.17], [3.29, 17.0, 12.26], [2.21, 20.59, 14.32], [6.96, 14.37, 14.41], [2.14, 17.97, 14.41], [7.15, 17.14, 14.5], [3.4, 17.14, 16.56], [3.21, 14.37, 16.65], [5.89, 17.97, 16.65], [5.97, 20.59, 16.74], [7.04, 17.0, 18.8], [2.14, 17.97, 18.89], [6.96, 14.37, 18.89], [2.32, 20.74, 18.98], [6.09, 20.67, 21.03], [5.92, 17.85, 21.22], [3.21, 14.36, 21.14], [3.29, 16.99, 21.19], [2.28, 20.69, 23.24], [7.0, 14.27, 23.37], [2.13, 18.09, 23.28], [7.18, 17.17, 23.66], [3.52, 17.3, 25.31], [2.79, 14.33, 25.31], [5.5, 18.89, 24.74], [5.63, 20.89, 26.22], [4.11, 9.25, 50.47], [4.33, 5.05, 50.37], [6.35, 10.16, 50.35], [5.18, 5.98, 49.26], [6.09, 11.45, 49.23], [4.97, 7.71, 49.11], [5.89, 2.31, 49.1], [4.23, 11.37, 49.14], [6.97, 5.95, 49.09], [3.5, 3.28, 48.74], [7.49, 8.46, 48.58], [2.4, 9.42, 48.56], [1.31, 3.92, 48.09], [3.15, 10.78, 47.8], [0.49, 5.35, 47.74], [6.79, 10.75, 47.71], [4.44, 5.42, 47.69], [1.27, 6.78, 47.17], [2.46, 12.14, 47.08], [7.23, 2.29, 46.78], [3.57, 7.61, 46.69], [6.89, 4.89, 46.36], [4.19, 10.17, 46.46], [6.28, 8.44, 46.32], [4.68, 3.08, 46.24], [5.98, 10.12, 46.22], [5.11, 4.73, 46.18], [6.4, 11.23, 45.01], [4.68, 5.89, 45.0], [7.34, 6.96, 44.77], [3.32, 1.57, 44.77], [0.76, 2.69, 44.54], [2.49, 8.04, 44.55], [1.21, 3.81, 43.34], [2.14, 9.19, 43.35], [0.92, 5.48, 43.23], [2.56, 10.84, 43.29], [7.85, 9.1, 43.18], [3.0, 3.71, 43.19], [7.51, 11.7, 42.85], [3.64, 6.27, 42.84], [5.92, 7.23, 42.45], [4.74, 1.75, 42.48], [6.75, 8.59, 41.84], [4.06, 3.16, 41.83], [2.88, 8.57, 41.83], [0.43, 3.18, 41.84], [4.89, 4.52, 41.22], [6.07, 10.0, 41.18], [3.83, 10.83, 40.82], [7.17, 5.48, 40.83], [2.96, 2.66, 40.49], [7.81, 8.05, 40.48], [2.39, 6.27, 40.44], [1.28, 11.69, 40.37], [2.1, 7.94, 40.33], [1.17, 2.56, 40.32], [2.54, 9.07, 39.13], [0.82, 3.72, 39.12], [3.48, 4.79, 38.9], [7.49, 10.18, 38.9], [4.94, 11.3, 38.67], [6.13, 5.87, 38.68], [4.85, 1.64, 37.46], [5.79, 7.03, 37.48], [4.56, 3.31, 37.35], [6.2, 8.68, 37.41], [3.99, 6.93, 37.3], [7.18, 12.32, 37.31], [3.66, 9.53, 36.97], [7.28, 4.1, 36.96], [2.06, 5.07, 36.58], [1.41, 10.36, 36.6], [2.89, 6.42, 35.96], [0.74, 11.78, 35.96], [6.53, 6.4, 35.96], [4.6, 11.8, 35.96], [1.03, 2.35, 35.34], [2.21, 7.83, 35.31], [7.47, 8.67, 34.94], [3.32, 3.31, 34.95], [7.14, 11.27, 34.61], [3.95, 5.88, 34.6], [6.04, 4.1, 34.56], [4.93, 9.53, 34.49], [5.75, 5.78, 34.45], [5.34, 11.18, 34.44], [6.19, 6.9, 33.25], [4.47, 1.56, 33.24], [7.12, 2.63, 33.02], [3.63, 8.02, 33.02], [1.05, 9.0, 32.68], [2.21, 3.58, 32.67], [1.5, 10.19, 31.53], [1.93, 4.75, 31.46], [1.14, 11.85, 31.51], [2.39, 6.41, 31.48], [7.64, 4.77, 31.22], [3.28, 10.06, 31.38], [7.29, 7.36, 31.07], [3.58, 1.82, 31.06], [5.8, 2.88, 30.34], [4.98, 8.07, 30.62], [6.66, 4.24, 29.8], [4.36, 9.57, 30.01], [2.73, 4.17, 29.92], [0.79, 9.62, 29.97], [5.35, 10.91, 29.72], [5.91, 5.65, 29.13], [3.62, 6.46, 29.24], [7.47, 11.92, 29.18], [3.28, 8.97, 28.68], [0.36, 3.93, 28.48], [1.77, 1.58, 29.33], [1.01, 7.31, 28.55], [1.96, 3.11, 28.65], [1.53, 8.96, 28.48], [2.97, 3.23, 27.26], [0.93, 10.02, 27.25], [7.22, 5.96, 27.05], [4.64, 20.03, 50.47], [4.86, 15.84, 50.37], [6.88, 20.94, 50.35], [5.71, 16.76, 49.26], [5.56, 0.67, 49.23], [5.5, 18.49, 49.11], [6.42, 13.09, 49.1], [3.7, 0.59, 49.14], [7.5, 16.73, 49.09], [4.04, 14.06, 48.74], [8.02, 19.24, 48.58], [2.93, 20.2, 48.56], [1.84, 14.7, 48.09], [3.68, 21.56, 47.8], [1.02, 16.13, 47.74], [7.32, 21.53, 47.71], [4.97, 16.2, 47.69], [1.8, 17.57, 47.17], [1.93, 1.36, 47.08], [7.77, 13.07, 46.78], [4.1, 18.39, 46.69], [7.42, 15.67, 46.36], [4.72, 20.95, 46.46], [6.81, 19.22, 46.32], [5.22, 13.86, 46.24], [6.51, 20.9, 46.22], [5.64, 15.51, 46.18], [5.87, 0.45, 45.01], [5.21, 16.67, 45.0], [7.87, 17.74, 44.77], [3.85, 12.35, 44.77], [1.3, 13.47, 44.54], [3.02, 18.82, 44.55], [1.74, 14.59, 43.34], [2.67, 19.97, 43.35], [1.45, 16.26, 43.23], [2.03, 0.06, 43.29], [8.38, 19.88, 43.18], [3.53, 14.49, 43.19], [6.98, 0.92, 42.85], [4.17, 17.05, 42.84], [6.45, 18.01, 42.45], [5.27, 12.53, 42.48], [7.28, 19.37, 41.84], [4.59, 13.94, 41.83], [3.41, 19.35, 41.83], [0.96, 13.96, 41.84], [5.42, 15.3, 41.22], [6.6, 20.78, 41.18], [3.3, 0.05, 40.82], [7.71, 16.26, 40.83], [3.5, 13.44, 40.49], [8.34, 18.83, 40.48], [2.92, 17.05, 40.44], [0.75, 0.91, 40.37], [2.63, 18.72, 40.33], [1.7, 13.34, 40.32], [3.08, 19.85, 39.13], [1.36, 14.5, 39.12], [4.01, 15.57, 38.9], [8.02, 20.96, 38.9], [4.41, 0.52, 38.67], [6.66, 16.65, 38.68], [5.38, 12.42, 37.46], [6.32, 17.81, 37.48], [5.09, 14.1, 37.35], [6.74, 19.46, 37.41], [4.52, 17.71, 37.3], [6.65, 1.54, 37.31], [4.19, 20.31, 36.97], [7.81, 14.88, 36.96], [2.6, 15.85, 36.58], [1.94, 21.14, 36.6], [3.42, 17.2, 35.96], [0.2, 1.0, 35.96], [7.06, 17.18, 35.96], [4.07, 1.01, 35.96], [1.56, 13.14, 35.34], [2.75, 18.62, 35.31], [8.0, 19.45, 34.94], [3.85, 14.1, 34.95], [6.61, 0.49, 34.61], [4.48, 16.66, 34.6], [6.57, 14.89, 34.56], [5.46, 20.31, 34.49], [6.28, 16.56, 34.45], [4.81, 0.4, 34.44], [6.72, 17.68, 33.25], [5.0, 12.34, 33.24], [7.65, 13.41, 33.02], [4.17, 18.8, 33.02], [1.63, 19.7, 32.78], [2.65, 14.39, 32.85], [1.97, 20.9, 31.61], [2.39, 15.57, 31.64], [0.26, 0.9, 31.63], [2.87, 17.21, 31.55], [8.09, 15.57, 31.43], [3.75, 20.93, 31.43], [7.77, 18.13, 31.1], [3.97, 12.61, 31.1], [6.2, 13.67, 30.67], [5.45, 18.84, 30.75], [7.04, 15.04, 30.07], [4.8, 20.29, 30.08], [3.17, 14.87, 30.17], [1.3, 20.22, 30.09], [4.72, 0.07, 29.71], [6.41, 16.42, 29.25], [4.05, 17.13, 29.23], [6.89, 0.87, 29.14], [3.78, 19.65, 28.76], [8.16, 14.42, 28.83], [2.58, 12.42, 28.91], [1.63, 17.98, 28.6], [2.45, 14.09, 28.69], [2.02, 19.67, 28.51], [2.92, 15.27, 27.52], [1.39, 20.81, 27.44], [8.12, 16.4, 27.23]], "largest_force_eV_per_A": 0.066}, "notes_on_the_results": {"warnings": ["SrGeO₃'s bare levels, and so the dipole, are those of its partly filled plane, and may be far from a real surface's. So may the line-up, where the crystals hardly bond.", "The joined cell has rearranged, moving an atom of Al in AgAlTe₂ by 1.3 Å and an atom of O in SrGeO₃ by 1.6 Å, and another search could end elsewhere."]}, "run_times": ["structure search with the learned potential PET-MAD and D3 (348 atoms): 1,016 s on 16 vCPUs (AMD EPYC).", "r²SCAN+rVV10 potentials and edges of a bulk crystal in our DFT code, 2 runs (8 to 30 atoms): 5 to 19 s each on 16 vCPUs (AMD EPYC).", "HSE06 band edges of a bulk crystal in our DFT code (8 atoms): 17 s on 16 vCPUs (AMD EPYC).", "HSE06 band edges of a bulk crystal in our DFT code (30 atoms): 25 s on 60 vCPUs (Intel Xeon).", "r²SCAN+rVV10 relaxation of a slab in our DFT code (348 atoms): 1,547 s on 60 vCPUs (Intel Xeon).", "r²SCAN+rVV10 single point of a slab in our DFT code, 2 runs (240 to 348 atoms): 293 to 1,012 s each on 60 vCPUs (Intel Xeon).", "r²SCAN+rVV10 relaxation of a slab in our DFT code, 2 runs (108 to 240 atoms): 227 to 336 s each on 16 vCPUs (Intel Xeon).", "r²SCAN+rVV10 single point of a slab in our DFT code (108 atoms): 604 s on 16 vCPUs (Intel Xeon)."]}